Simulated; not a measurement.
{"formula": "Y3Rh4Zn", "space_group": "R-3m", "property": "plasma frequency and Fermi velocity", "method": {"name": "r²SCAN", "program": "The DFT code and BoltzTraP2 26.3.1", "known_error": "In our tests on 28 metals, its plasma frequencies missed the measured ones by 13% in the median and were mostly too high, most of all in the magnets Fe and FeSn, at 1.7 and 2.6 times the measured."}, "notes": ["BoltzTraP2 interpolated the bands from 396 irreducible k-points. The sums over the Fermi surface are at 300 K, without spin–orbit coupling. The plasma frequency is Drude's, unscreened. All electrons are taken to have one mean free path λ, which isn't calculated. Correlations that make electrons heavier are left out."], "values": {"plasma_frequency_eV": 4.66, "rms_fermi_velocity_1e5_m_per_s": 6.9, "resistivity_times_mean_free_path_1e-16_ohm_m2": 16.6, "lowest_plasma_frequency_eV": 4.61, "highest_plasma_frequency_eV": 4.76, "resistivity_times_mean_free_path_along_best_axis_1e-16_ohm_m2": 15.9, "resistivity_times_mean_free_path_along_worst_axis_1e-16_ohm_m2": 16.9}, "structure": {"cell": {"a": 4.686, "c": 22.944}, "sites": [["Y", "3a", 0, 0, 0], ["Y", "6c", 0, 0, 0.2422], ["Rh", "6c", 0, 0, 0.1245], ["Rh", "6c", 0, 0, 0.3784], ["Zn", "3b", 0, 0, 0.5]], "relaxed_in": "r²SCAN", "starting_structure": "a guess, made by putting other elements into a known structure and scaling its cell"}, "ground_state": {"method": "r²SCAN", "program": "dft", "energy_above_hull_meV_per_atom": 38, "magnetic_order": "none"}, "notes_on_the_results": {"notes": ["The plasma frequency is 4.61 eV in the ab plane and 4.76 along c, with a root mean square of 4.66. On their own k-mesh, these sums have 0.32 states per eV and atom at the Fermi level.", "The resistivity times λ is 16.9 × 10⁻¹⁶ Ω m² in the ab plane and 15.9 along c, with a harmonic mean of 16.6."]}, "run_times": {"this_property": ["r²SCAN single point with band energies, 2 runs (8 atoms, 338 k-points): 13 s (bands at 58 k-points) and 18 s (bands at 144 k-points) on 4 vCPUs (AMD EPYC).", "r²SCAN single point with band energies, 3 runs (8 atoms, 338 k-points): from 13 s to 15 s (both of those: bands at 320 k-points) on 16 vCPUs (AMD EPYC), summing to 42 s.", "BoltzTraP2, band interpolation and Boltzmann transport, 3 runs (8 atoms, 5 bands): from 6 s (58 irreducible k-points) to 11 s (396 irreducible k-points) on 4 vCPUs (Intel Xeon), summing to 23 s.", "Together these used 15 vCPU-minutes."]}}